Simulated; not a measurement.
{"series": "Pairs of La on a site of Al with a defect on a site of O in α-Al2O3, at the charge +1", "what_changes": "the partner", "about": "These values are gathered from the members' own records, and the series may have further members that aren't given here. A pair of members is compared in the methods that have both. The methods disagree on it if two put it in opposite orders, each by more than any stated margin, and it's otherwise too close to tell if one is within that margin. Signs are counted likewise. A percentage is null where the mean size is within the margin. Agreement between methods doesn't show that they're right.", "quantities": [{"quantity": "the relaxation volume with the Fermi level tied to the conduction band's edge, in Å³", "methods_and_checks": ["Plane-wave PAW DFT, from supercells' stresses, with each method on its own lattice. Against measurements, and as a share of their mean size, HSE06 missed the volumes of 12 dopants in Si, Ge, GaAs and diamond by 20% on average, the pressure shifts of 16 levels in Si, Ge, GaAs and InP by 19%, and the traceless dipoles of 6 defects in Si and diamond by 26%, with every clear sign right. Most of those levels' shifts are largely the band's own. No other host was checked, and so no oxide or nitride."], "members": [{"member": "Cl on a site of O", "HSE06": 36.8, "DD-r²SCAN": 36.6, "r²SCAN": 37.2}, {"member": "F on a site of O", "HSE06": 27.4, "DD-r²SCAN": 27.1, "r²SCAN": 27.5}, {"member": "a vacancy of O", "HSE06": 22.1, "DD-r²SCAN": 21.9, "r²SCAN": 22.1}], "agreement": {"margin": 0.7, "all methods": {"on_each_member's_sign": {"agree": 3, "disagree": 0}, "on_each_pair's_order": {"agree": 3, "disagree": 0}}, "DD-r²SCAN against HSE06": {"on_each_member's_sign": {"agree": 3, "disagree": 0}, "on_each_pair's_order": {"agree": 3, "disagree": 0}, "mean_difference": -0.233, "mean_absolute_difference_as_percent_of_the_mean_size": 0.8, "mean_absolute_difference_in_changes_between_members_as_percent_of_their_mean_size": 0.7}, "r²SCAN against HSE06": {"on_each_member's_sign": {"agree": 3, "disagree": 0}, "on_each_pair's_order": {"agree": 3, "disagree": 0}, "mean_difference": 0.167, "mean_absolute_difference_as_percent_of_the_mean_size": 0.6, "mean_absolute_difference_in_changes_between_members_as_percent_of_their_mean_size": 2.7}}}]}